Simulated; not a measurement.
{"material": "Pnma LaLuO₃(001) on Fddd InOF(101)", "family": "junctions of semiconductors and insulators", "design": {"substrate": "InOF", "film": "LaLuO3", "fit": 1}, "method": "One abrupt interface between two stoichiometric slabs in vacuum, at 0 K, with the film strained to the substrate. Indices are on the axes of each space group's standard setting. Each crystal was relaxed beforehand in r²SCAN+rVV10 in VASP. The learned potential PET-MAD ranked its faces and endings, and with D3 chose the arrangement, and but for magnetic metals and some other magnets set the film's thinning and inner displacements and each slab's far face, which DFT holds as they are. r²SCAN+rVV10 in our DFT code (PAW, 480 eV, dipole correction) relaxed up to 6 Å on each side of the interface, and the same atoms of each slab alone, for up to three pairs of endings. The values are those of the pair with the highest work of separation less the cost of its two cuts, which is the potential's less what the bare slabs gain in DFT. Band edges are those of the unstrained bulk crystals in HSE06, plus any spin–orbit shift from r²SCAN in VASP, lined up by the atoms' potentials in each slab's middle, and followed to the interface along any field there.", "check_against_measurements": {"summary": "The valence offsets were compared with published measurements on 103 pairs, whatever face was measured, and the conduction offsets on 40, many of them derived from measured gaps. They were 0.91 and 0.93 eV off (root mean square). Half of the valence offsets were within 0.38 eV, but 19 missed by over 1 eV, and the worst by 3.9 eV. Sorted afterwards, those with a face that is said to be made neutral by a partly filled plane, or with a warning of a field, did no better than predicting no change, and those with a gap of over 6 eV were about 1.2 eV off. The work and the dipole are unchecked. About a fifth of the library was added after this comparison: most of its magnets, ordered alloys and semimetals, every crystal of over 24 atoms, and those with Pr, Nd or a noble gas.", "properties": {"valence offset": {"bar": "missed, with a mean error in a change of 0.92 eV, against a bar of 0.35 and 1.76 for predicting no change", "least_change_taken_as_resolved": "0.95 eV"}, "conduction offset": {"bar": "missed, with a mean error in a change of 0.70 eV, against a bar of 0.35 and 1.42 for predicting no change", "least_change_taken_as_resolved": "0.95 eV"}}}, "known_limit": "Where our DFT code holds a lanthanide's 4f shell in the core, it uses pslibrary's PAW files with an added f projector. That projector was set by agreement with VASP, so a repeat in VASP isn't wholly independent. Our DFT code often warns that a k-mesh, which is shifted off Γ, lacks the crystal's symmetry. For 107 bulk crystals with that warning, the HSE06 gaps were within 0.1 eV of VASP's. Its effect on the slabs is untested.", "warnings": ["The 4f electrons of Lu are held in the core, as for a trivalent atom, by pslibrary's PAW files with an added f projector that was set by agreement with VASP.", "Nothing tests how far the two crystals would react in time, or whether this interface could be grown. Other faces, endings or oxygen contents can give very different values."], "caution": "Some of these results are doubtful; see the notes after them.", "substrate": {"formula": "InOF", "space_group": "Fddd", "lattice_lengths_A": [7.045, 8.39, 10.218], "face": "(101)", "cells_in_the_ending": 1, "outer_planes_before_relaxing": "F, O₂ at 0.7 Å, In₄F₂ at 1.5 Å, O₂ at 2.2 Å (the cut goes through a plane of F₂, and leaves it partly filled, with F)", "on_the_relaxed_bare_face": "each element's outermost atom lies at a depth of 0.0 Å for F, 0.6 Å for O and 1.2 Å for In", "hse06_gap_eV": 3.14, "r2scan_rvv10_gap_without_spin_orbit_coupling_eV": 2.12, "spin_orbit_coupling_included": true, "bare_ionisation_energy_eV": 8.41, "bare_electron_affinity_eV": 5.27}, "film": {"formula": "LaLuO3", "space_group": "Pnma", "lattice_lengths_A": [5.956, 8.295, 5.778], "face": "(001)", "cells_in_the_ending": 1, "outer_planes_before_relaxing": "O₂, O at 0.5 Å, La₂Lu₂ at 1.1 Å, O at 1.8 Å", "on_the_relaxed_bare_face": "each element's outermost atom lies at a depth of 0.0 Å for O, 0.4 Å for La and 0.8 Å for Lu", "note": "The lattice lengths are the unstrained crystal's, and the bare levels the strained film's.", "hse06_gap_eV": 6.56, "r2scan_rvv10_gap_without_spin_orbit_coupling_eV": 5.11, "spin_orbit_coupling_included": true, "bare_ionisation_energy_eV": 6.0, "bare_electron_affinity_eV": -0.56}, "fit": "1 cell of LaLuO₃(001) on 1 of InOF(101), with [100] along [10-1], in 52.1 Å² and 154 atoms; the film is strained by +4.2% and +1.1% in the plane and −2.2% along its normal", "values": {"valence_offset_eV": 1.06, "conduction_offset_eV": 4.47, "work_of_separation_J_per_m2": 2.12, "shortest_distance_across_A": 2.09, "interface_dipole_eV": -1.36, "alignment": "staggered (type II), with the lower conduction edge in InOF and the higher valence edge in LaLuO₃"}, "standard_errors": {}, "definitions": {"valence_offset_eV": "The film's valence edge less the substrate's.", "conduction_offset_eV": "The film's conduction edge less the substrate's.", "work_of_separation_J_per_m2": "The energy to part the interface into two relaxed slabs, with the film still strained.", "shortest_distance_across_A": "The shortest distance between an atom of the substrate and one of the film.", "interface_dipole_eV": "How far joining raises the film's levels against the substrate's, from where a common vacuum level puts them."}, "search": ["the learned potential PET-MAD, with D3's dispersion, relaxed 32 placings, and has a work of separation of 2.25 J/m² for this one", "InOF ends, before relaxing and in one cell of its face, in F, O₂ at 0.7 Å, In₄F₂ at 1.5 Å, O₂ at 2.2 Å (the cut goes through a plane of F₂, and leaves it partly filled, with F)", "LaLuO₃ ends, before relaxing and in one cell of its face, in O₂, O at 0.5 Å, La₂Lu₂ at 1.1 Å, O at 1.8 Å"], "other_endings": [], "bonding": "shortest distance across 2.09 Å (O–In, the film's atom first); contacts within 1.17 times their covalent radii and 0.7 Å of both atoms' shortest: O–In 5.8 per nm² at 2.09–2.15 Å, Lu–F 1.9 per nm² at 2.23 Å, Lu–O 1.9 per nm² at 2.44 Å, La–F 3.8 per nm² at 2.52–2.55 Å, La–O 5.8 per nm² at 2.86–3.14 Å", "structure": {"cell_A": [[6.206, 0.0, 0.0], [0.0, 8.39, 0.0], [0.0, 0.0, 53.76]], "symbols": "F O O In In In In F F O O F F O O In In In In F F O O F F O O In In In In F F O O F F O O In In In In F F O O F F O O In In In In F F O O F F O O In In In In F F O O F F O O In In In In F F O O F O O O La Lu Lu La O O O O O O La Lu Lu La O O O O O O La Lu Lu La O O O O O O La Lu Lu La O O O O O O La Lu Lu La O O O O O O La Lu Lu La O O O O O O La Lu Lu La O O O", "substrate_atoms": 84, "positions_from_the_learned_potential_A": [[1.41, 7.46, 7.24], [1.52, 2.11, 7.82], [4.69, 8.34, 7.85], [2.55, 3.74, 8.63], [5.91, 6.76, 8.5], [2.68, 0.33, 8.44], [5.84, 1.6, 8.67], [0.92, 5.07, 8.27], [4.14, 5.06, 8.19], [0.79, 0.04, 9.5], [3.88, 2.13, 9.29], [0.13, 3.18, 10.05], [3.12, 7.16, 9.91], [5.75, 6.26, 10.6], [2.62, 4.21, 10.68], [0.7, 7.97, 11.5], [3.8, 2.51, 11.45], [0.67, 4.62, 11.52], [3.79, 5.9, 11.46], [5.34, 1.06, 11.48], [2.33, 1.0, 11.55], [4.91, 4.21, 12.27], [1.83, 6.29, 12.28], [4.34, 7.34, 12.93], [1.24, 3.15, 12.93], [3.74, 2.1, 13.59], [0.64, 0.0, 13.59], [4.89, 3.78, 14.38], [1.79, 6.71, 14.38], [4.89, 0.42, 14.38], [1.79, 1.68, 14.38], [3.34, 5.24, 14.38], [0.24, 5.24, 14.38], [2.94, 0.0, 15.17], [6.04, 2.1, 15.17], [2.34, 3.15, 15.83], [5.45, 7.34, 15.83], [1.75, 6.29, 16.49], [4.85, 4.2, 16.49], [2.9, 7.97, 17.28], [6.0, 2.52, 17.28], [2.9, 4.61, 17.28], [6.0, 5.87, 17.28], [1.34, 1.05, 17.28], [4.45, 1.05, 17.28], [0.94, 4.2, 18.07], [4.05, 6.29, 18.07], [0.34, 7.34, 18.73], [3.45, 3.15, 18.73], [5.95, 2.1, 19.39], [2.85, 0.0, 19.39], [0.9, 3.78, 20.18], [4.0, 6.71, 20.18], [0.9, 0.42, 20.18], [4.0, 1.68, 20.18], [5.55, 5.24, 20.18], [2.45, 5.24, 20.18], [5.15, 0.0, 20.97], [2.05, 2.1, 20.97], [4.55, 3.15, 21.63], [1.45, 7.34, 21.63], [3.98, 6.3, 22.29], [0.84, 4.18, 22.31], [5.18, 7.96, 23.05], [2.07, 2.54, 23.02], [5.11, 4.61, 23.08], [2.02, 5.86, 23.01], [3.45, 0.88, 23.26], [0.47, 1.08, 23.13], [3.18, 4.23, 23.88], [0.07, 6.29, 23.87], [2.65, 6.97, 24.72], [5.39, 3.05, 24.62], [1.96, 2.18, 25.1], [5.12, 0.02, 25.19], [3.06, 3.8, 25.97], [0.17, 6.72, 25.95], [3.11, 0.43, 25.71], [0.08, 1.68, 25.92], [1.21, 4.84, 25.9], [4.79, 5.09, 26.16], [1.29, 8.39, 26.63], [3.97, 1.97, 27.01], [3.85, 7.3, 27.3], [4.78, 2.48, 46.52], [4.78, 6.27, 46.52], [3.1, 0.18, 45.98], [5.93, 4.38, 45.86], [2.82, 6.47, 45.67], [2.82, 2.28, 45.67], [5.47, 0.18, 45.96], [2.19, 4.38, 45.45], [0.76, 1.71, 44.72], [0.76, 7.03, 44.72], [3.63, 2.02, 43.78], [3.63, 6.73, 43.79], [5.38, 4.38, 43.65], [2.18, 0.18, 43.11], [5.69, 6.48, 42.97], [5.69, 2.27, 42.97], [2.95, 4.38, 42.8], [5.97, 0.18, 42.3], [1.29, 2.86, 41.81], [1.29, 5.9, 41.82], [4.45, 2.83, 41.21], [4.45, 5.93, 41.21], [2.9, 0.18, 40.78], [6.04, 4.38, 40.23], [2.59, 6.47, 40.11], [2.59, 2.28, 40.11], [5.35, 0.18, 40.0], [2.28, 4.38, 39.44], [0.73, 1.73, 39.01], [0.73, 7.03, 39.01], [3.83, 1.73, 38.38], [3.83, 7.03, 38.39], [5.39, 4.38, 37.96], [2.24, 0.18, 37.4], [5.69, 6.47, 37.29], [5.69, 2.28, 37.29], [2.94, 4.38, 37.17], [6.0, 0.18, 36.62], [1.35, 2.83, 36.19], [1.35, 5.92, 36.19], [4.45, 2.83, 35.56], [4.45, 5.93, 35.56], [2.9, 0.18, 35.13], [6.04, 4.38, 34.58], [2.59, 6.47, 34.46], [2.59, 2.28, 34.46], [5.35, 0.18, 34.35], [2.28, 4.38, 33.79], [0.73, 1.73, 33.36], [0.73, 7.03, 33.36], [3.89, 1.7, 32.79], [3.89, 7.04, 32.79], [5.41, 4.38, 32.34], [2.26, 0.16, 31.73], [5.71, 6.44, 31.58], [5.72, 2.32, 31.62], [2.95, 4.4, 31.5], [5.99, 0.19, 30.93], [1.48, 2.72, 30.65], [1.5, 6.1, 30.69], [4.38, 2.74, 29.94], [4.3, 5.9, 29.98], [2.86, 0.2, 29.44], [5.35, 4.36, 28.47], [2.36, 6.5, 28.76], [2.44, 2.27, 28.79], [5.3, 0.27, 28.76], [2.87, 4.37, 28.05], [0.43, 2.3, 27.9], [0.26, 6.46, 28.08]], "relaxed_positions_A": [[1.41, 7.46, 7.24], [1.52, 2.11, 7.82], [4.69, 8.34, 7.85], [2.55, 3.74, 8.63], [5.91, 6.76, 8.5], [2.68, 0.33, 8.44], [5.84, 1.6, 8.67], [0.92, 5.07, 8.27], [4.14, 5.06, 8.19], [0.79, 0.04, 9.5], [3.88, 2.13, 9.29], [0.13, 3.18, 10.05], [3.12, 7.16, 9.91], [5.75, 6.26, 10.6], [2.62, 4.21, 10.68], [0.7, 7.97, 11.5], [3.8, 2.51, 11.45], [0.67, 4.62, 11.52], [3.79, 5.9, 11.46], [5.34, 1.06, 11.48], [2.33, 1.0, 11.55], [4.91, 4.21, 12.27], [1.83, 6.29, 12.28], [4.34, 7.34, 12.93], [1.24, 3.15, 12.93], [3.74, 2.1, 13.59], [0.64, 0.0, 13.59], [4.89, 3.78, 14.38], [1.79, 6.71, 14.38], [4.89, 0.42, 14.38], [1.79, 1.68, 14.38], [3.34, 5.24, 14.38], [0.24, 5.24, 14.38], [2.94, 0.0, 15.17], [6.04, 2.1, 15.17], [2.34, 3.15, 15.83], [5.45, 7.34, 15.83], [1.75, 6.29, 16.49], [4.85, 4.2, 16.49], [2.9, 7.97, 17.28], [6.0, 2.52, 17.28], [2.9, 4.61, 17.28], [6.0, 5.87, 17.28], [1.34, 1.05, 17.28], [4.45, 1.05, 17.28], [0.94, 4.2, 18.07], [4.05, 6.29, 18.07], [0.34, 7.34, 18.73], [3.45, 3.15, 18.73], [5.95, 2.1, 19.39], [2.85, 0.0, 19.39], [0.9, 3.78, 20.18], [4.0, 6.71, 20.18], [0.9, 0.42, 20.18], [4.0, 1.68, 20.18], [5.55, 5.24, 20.18], [2.45, 5.24, 20.18], [5.15, 0.0, 20.97], [2.05, 2.1, 20.97], [4.55, 3.15, 21.63], [1.45, 7.34, 21.63], [3.97, 6.29, 22.27], [0.84, 4.19, 22.29], [5.14, 7.97, 23.07], [2.03, 2.54, 23.05], [5.11, 4.61, 23.1], [2.01, 5.86, 23.04], [3.44, 0.91, 23.14], [0.46, 1.07, 23.02], [3.17, 4.22, 23.88], [0.05, 6.3, 23.86], [2.7, 7.03, 24.65], [5.46, 3.03, 24.53], [1.93, 2.17, 25.1], [5.08, 0.04, 25.16], [3.03, 3.79, 26.01], [0.11, 6.72, 25.97], [3.09, 0.43, 25.78], [0.03, 1.7, 25.97], [1.24, 4.89, 25.82], [4.8, 5.04, 26.14], [1.23, 8.39, 26.58], [3.99, 1.98, 26.99], [3.82, 7.27, 27.28], [4.77, 2.48, 46.54], [4.77, 6.27, 46.55], [3.09, 0.18, 46.0], [5.92, 4.38, 45.88], [2.81, 6.47, 45.69], [2.81, 2.28, 45.69], [5.46, 0.18, 45.98], [2.18, 4.37, 45.47], [0.75, 1.71, 44.74], [0.75, 7.03, 44.74], [3.62, 2.02, 43.81], [3.62, 6.73, 43.81], [5.37, 4.37, 43.67], [2.17, 0.17, 43.13], [5.68, 6.48, 42.99], [5.68, 2.27, 42.99], [2.94, 4.38, 42.82], [5.96, 0.18, 42.32], [1.28, 2.85, 41.84], [1.28, 5.9, 41.84], [4.44, 2.83, 41.23], [4.44, 5.92, 41.23], [2.89, 0.18, 40.81], [6.03, 4.37, 40.25], [2.58, 6.47, 40.13], [2.58, 2.28, 40.13], [5.34, 0.18, 40.02], [2.27, 4.37, 39.46], [0.72, 1.73, 39.04], [0.72, 7.02, 39.04], [3.82, 1.73, 38.4], [3.82, 7.02, 38.41], [5.38, 4.37, 37.98], [2.23, 0.18, 37.42], [5.68, 6.47, 37.31], [5.68, 2.28, 37.31], [2.92, 4.37, 37.2], [5.99, 0.18, 36.64], [1.34, 2.83, 36.21], [1.34, 5.92, 36.21], [4.44, 2.83, 35.58], [4.44, 5.92, 35.58], [2.89, 0.18, 35.15], [6.03, 4.37, 34.6], [2.58, 6.47, 34.48], [2.58, 2.28, 34.48], [5.34, 0.18, 34.37], [2.27, 4.37, 33.81], [0.72, 1.73, 33.38], [0.72, 7.02, 33.38], [3.86, 1.73, 32.78], [3.85, 7.0, 32.78], [5.4, 4.38, 32.3], [2.26, 0.17, 31.78], [5.7, 6.44, 31.63], [5.71, 2.32, 31.66], [2.92, 4.41, 31.57], [5.96, 0.18, 30.97], [1.46, 2.71, 30.66], [1.47, 6.09, 30.67], [4.38, 2.69, 29.94], [4.31, 5.99, 29.96], [2.82, 0.2, 29.41], [5.36, 4.35, 28.53], [2.38, 6.49, 28.8], [2.45, 2.28, 28.86], [5.28, 0.22, 28.83], [2.86, 4.37, 28.07], [0.46, 2.32, 27.92], [0.28, 6.45, 28.06]], "largest_force_eV_per_A": 0.034}, "notes_on_the_results": {"warnings": ["InOF's bare levels, and so the dipole, are those of its partly filled plane, and may be far from a real surface's. So may the line-up, where the crystals hardly bond.", "In the slab of LaLuO₃, the elements' potentials have shifted from the bulk's by amounts that differ by 0.36 eV, and their mean places its edges."]}, "run_times": ["structure search with the learned potential PET-MAD and D3 (154 atoms): 469 s on 16 vCPUs (Intel Xeon).", "r²SCAN+rVV10 potentials and edges of a bulk crystal in our DFT code (12 atoms): 18 s on 16 vCPUs (AMD EPYC).", "HSE06 band edges of a bulk crystal in our DFT code (12 atoms): 10 s on 16 vCPUs (AMD EPYC).", "r²SCAN+rVV10 potentials and edges of a bulk crystal in our DFT code (20 atoms): 13 s on 16 vCPUs (AMD EPYC).", "HSE06 band edges of a bulk crystal in our DFT code (20 atoms): 108 s on 60 vCPUs (AMD EPYC).", "r²SCAN+rVV10 relaxation of a slab in our DFT code, 2 runs (70 to 154 atoms): 294 to 3,304 s each on 16 vCPUs (Intel Xeon).", "r²SCAN+rVV10 single point of a slab in our DFT code, 2 runs (70 to 154 atoms): 226 to 1,796 s each on 16 vCPUs (Intel Xeon).", "r²SCAN+rVV10 relaxation of a slab in our DFT code (84 atoms): 107 s on 16 vCPUs (Intel Xeon).", "r²SCAN+rVV10 single point of a slab in our DFT code (84 atoms): 250 s on 16 vCPUs (AMD EPYC)."]}